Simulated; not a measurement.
{"property": "wetting of a surface by a metal: the energies of its first pseudomorphic layers", "metal": "Ag", "substrate": "Al(111)", "series": ["Whole layers on Al(111), by the metal", "Whole layers of Ag, by the substrate"], "slab": "The slab was cut from the bulk crystal, and its lowest 2 atoms are held. Its cell has 8 atoms.", "method": "Plane-wave PAW DFT, with a dipole correction, a 17×17 k-mesh and 0.15 eV of Gaussian smearing, from which the energies are extrapolated to none. r²SCAN+rVV10 (cutoff 450 eV) chose the structures. PBEsol (420 eV), rev-vdW-DF2 (420 eV) and RPBE (420 eV) relaxed those again wherever they give a value, with no wider search. Each of these has its own lattice constant. In the DFT code each final energy had a search for lower electronic states with collinear spins, which doesn't try every magnetic order. There is no spin–orbit, zero-point or thermal term, and no vibrations were calculated. The free atom is in each method's lowest state, which needn't be the real atom's.", "search": "Each layer has one atom in the face's smallest cell. It was relaxed from each deep hollow of the best stack so far. Each method then relaxed the best again from a shifted start with no symmetry, while the other places may be saddles. The buried layer began as the first, with its atom and the substrate's top one swapped. The face's smallest cell allows nothing with a longer period, such as a slightly denser or looser layer, a dislocation, a ripple, or an alloy or antiferromagnetic order within a layer, any of which could lie lower. The clean face is unreconstructed too, which favours wetting where the real one reconstructs.", "definitions": "A layer's energy is the best stack's with it less the best without it, for each atom, over the unstrained bulk metal. If the first is negative, a whole layer is lower than large islands on this bare surface, so the metal wets it in equilibrium. If it's positive, this pseudomorphic layer alone doesn't wet.", "known_errors": "This method missed our own mark against measurements. In r²SCAN+rVV10 the first layer's sign gave the observed growth in 29 of 35 pairs, and wrongly said 'wets' in 1 and 'does not wet' in 5, while guessing that metals alone are wetted gets 29. Most of the latter misses are cobalt's. Real growth needn't be in equilibrium, and no nitride or carbide was among those pairs. On twelve of their own faces, metals' layers, which should be zero, were within 0.04 eV of it (about 1% of their cohesive energies). The smallest cell can hold a layer that isn't stable. Growing a stack layer by layer can miss a lower one. ", "layers'_energies_over_the_bulk_metal_eV": {"layer 1": {"r²SCAN+rVV10": 0.03, "PBEsol": -0.09, "rev-vdW-DF2": -0.04, "RPBE": -0.11}, "layer 2": {"r²SCAN+rVV10": 0.01, "PBEsol": 0.0, "rev-vdW-DF2": -0.01, "RPBE": 0.01}, "layer 3": {"r²SCAN+rVV10": 0.02, "PBEsol": 0.02, "rev-vdW-DF2": 0.02, "RPBE": 0.03}}, "agreement_on_the_sign": {"layer 1": "too close to tell, as a value is within 0.04 eV of zero", "layer 2": "too close to tell, as a value is within 0.04 eV of zero", "layer 3": "too close to tell, as a value is within 0.04 eV of zero"}, "first_layer's_change_of_the_surface_energy_J_per_m2": {"r²SCAN+rVV10": 0.08, "PBEsol": -0.2, "rev-vdW-DF2": -0.1, "RPBE": -0.25}, "first_layer's_binding_against_free_atoms_eV": {"r²SCAN+rVV10": 3.14, "PBEsol": 3.17, "rev-vdW-DF2": 2.81, "RPBE": 2.13}, "first_layer_buried_under_the_substrate's_top_layer_over_lying_on_it_eV": {"r²SCAN+rVV10": -0.02, "PBEsol": -0.03, "rev-vdW-DF2": -0.03, "RPBE": 0.09}, "free_atom's_unpaired_electrons": {"r²SCAN+rVV10": 1.0, "PBEsol": 1.0, "rev-vdW-DF2": 1.0, "RPBE": 1.0}, "bulk_metal_cohesive_energy_eV": {"r²SCAN+rVV10": 3.17, "PBEsol": 3.09, "rev-vdW-DF2": 2.77, "RPBE": 2.02}, "in_r²SCAN+rVV10": {"surface_cell_ang": [[2.821, 0.0], [1.41, 2.443]], "bulk_metal": "fcc, with a = 4.077 Å", "principal_strains_of_the_layers_percent": {"against its own fcc (111)": [-2.1, -2.1]}, "clean_slab": {"work_function_eV": 4.18}, "with 1 layer": {"neighbours_beneath_from_the_first_layer_up": ["3 Al at 2.78 Å, and straight above Al at a depth of 6.85 Å"], "top_layer's_other_places_over_this_one_eV": {"3 Al at 2.79 Å, and straight above Al at a depth of 4.56 Å": 0.02}, "Hirshfeld_moments_from_the_first_layer_up_muB": [0.0], "top_layer's_d_band_centre_within_-10_to_8_eV_of_the_Fermi_level_eV": -4.78, "work_function_eV": 4.69, "atoms_ang": ["Al 1.410 0.814 2.000", "Al 2.821 1.629 4.303", "Al 0.000 0.000 6.602", "Al 1.410 0.814 8.911", "Al 2.821 1.628 11.219", "Al 0.000 0.000 13.516", "Al 1.410 0.814 15.817", "Al 2.821 1.628 18.110", "Ag 4.232 2.442 20.367"]}, "with 2 layers": {"neighbours_beneath_from_the_first_layer_up": ["3 Al at 2.77 Å, and straight above Al at a depth of 6.83 Å", "3 Ag at 2.91 Å, and straight above Al at a depth of 6.95 Å"], "top_layer's_other_places_over_this_one_eV": {"3 Ag at 2.91 Å, and straight above Al at a depth of 4.66 Å": 0.0}, "Hirshfeld_moments_from_the_first_layer_up_muB": [0.0, 0.0], "top_layer's_d_band_centre_within_-10_to_8_eV_of_the_Fermi_level_eV": -4.47, "work_function_eV": 4.65, "atoms_ang": ["Al 1.410 0.814 2.000", "Al 2.821 1.629 4.303", "Al 0.000 -0.003 6.604", "Al 1.410 0.809 8.912", "Al 2.821 1.621 11.214", "Al 0.000 -0.011 13.518", "Al 1.410 0.801 15.816", "Al 2.821 1.614 18.112", "Ag 4.232 2.426 20.352", "Ag 5.642 3.238 22.766"]}, "with 3 layers": {"neighbours_beneath_from_the_first_layer_up": ["3 Al at 2.78 Å, and straight above Al at a depth of 6.85 Å", "2 Ag at 2.90 Å and 1 Ag at 2.91 Å, and straight above Al at a depth of 6.95 Å", "3 Ag at 2.90 Å, and straight above Al at a depth of 7.05 Å"], "top_layer's_other_places_over_this_one_eV": {"3 Ag at 2.90 Å, and straight above Ag at a depth of 4.81 Å": 0.0}, "Hirshfeld_moments_from_the_first_layer_up_muB": [0.0, 0.0, 0.0], "top_layer's_d_band_centre_within_-10_to_8_eV_of_the_Fermi_level_eV": -4.44, "work_function_eV": 4.64, "atoms_ang": ["Al 1.410 0.814 2.000", "Al 2.821 1.629 4.303", "Al 0.000 0.000 6.605", "Al 1.410 0.815 8.920", "Al 2.821 1.630 11.230", "Al 0.000 0.001 13.539", "Al 1.410 0.815 15.844", "Al 2.821 1.628 18.140", "Ag 4.232 2.442 20.388", "Ag 5.642 3.253 22.792", "Ag 7.052 4.065 25.190"]}, "with the buried layer": {"top_atoms_ang": ["Al 0.000 0.001 13.532", "Al 1.410 0.816 15.832", "Ag 2.821 1.629 18.137", "Al 4.232 2.443 20.494"]}}, "run_times": ["r²SCAN+rVV10 relaxation of a bulk metal in the DFT code, 2 runs (1 atoms): 7 to 8 s each on 8 vCPUs (AMD EPYC).", "r²SCAN+rVV10 relaxation of a clean slab (8 atoms): 24 s on 16 vCPUs (AMD EPYC).", "r²SCAN+rVV10 relaxation of whole layers, with the search for lower states, in the DFT code, 8 runs (9 to 11 atoms): 48 to 127 s each on 8 vCPUs (AMD EPYC).", "r²SCAN+rVV10 relaxation of whole layers from a shifted start, with no symmetry, in the DFT code, 4 runs (9 to 11 atoms): 31 to 91 s each on 8 vCPUs (AMD EPYC).", "PBEsol relaxation of a bulk metal in the DFT code, 2 runs (1 atoms): 5 to 8 s each on 8 vCPUs (AMD EPYC).", "PBEsol relaxation of a clean slab (8 atoms): 3 s on 16 vCPUs (AMD EPYC).", "PBEsol relaxation of whole layers, with the search for lower states, in the DFT code, 4 runs (9 to 11 atoms): 35 to 115 s each on 8 vCPUs (AMD EPYC).", "PBEsol relaxation of whole layers from a shifted start, with no symmetry, in the DFT code, 4 runs (9 to 11 atoms): 17 to 64 s each on 8 vCPUs (AMD EPYC, Intel Xeon).", "rev-vdW-DF2 relaxation of a bulk metal in the DFT code, 2 runs (1 atoms): 6 s each on 8 vCPUs (AMD EPYC).", "rev-vdW-DF2 relaxation of a clean slab (8 atoms): 5 s on 16 vCPUs (AMD EPYC).", "rev-vdW-DF2 relaxation of whole layers, with the search for lower states, in the DFT code, 4 runs (9 to 11 atoms): 36 to 65 s each on 8 vCPUs (AMD EPYC).", "rev-vdW-DF2 relaxation of whole layers from a shifted start, with no symmetry, in the DFT code, 4 runs (9 to 11 atoms): 25 to 61 s each on 8 vCPUs (AMD EPYC, Intel Xeon).", "RPBE relaxation of a bulk metal in the DFT code, 2 runs (1 atoms): 6 to 8 s each on 8 vCPUs (AMD EPYC).", "RPBE relaxation of a clean slab (8 atoms): 4 s on 16 vCPUs (AMD EPYC).", "RPBE relaxation of whole layers, with the search for lower states, in the DFT code, 4 runs (9 to 11 atoms): 23 to 71 s each on 8 vCPUs (AMD EPYC).", "RPBE relaxation of whole layers from a shifted start, with no symmetry, in the DFT code, 4 runs (9 to 11 atoms): 19 to 50 s each on 8 vCPUs (AMD EPYC).", "r²SCAN+rVV10 single point of a clean slab, with the search for lower states, in the DFT code (8 atoms): 26 s on 16 vCPUs (AMD EPYC).", "r²SCAN+rVV10 states of a free atom in the DFT code (1 atoms): 28 s on 8 vCPUs (AMD EPYC).", "PBEsol single point of a clean slab, with the search for lower states, in the DFT code (8 atoms): 18 s on 16 vCPUs (AMD EPYC).", "PBEsol states of a free atom in the DFT code (1 atoms): 9 s on 8 vCPUs (AMD EPYC).", "rev-vdW-DF2 single point of a clean slab, with the search for lower states, in the DFT code (8 atoms): 20 s on 16 vCPUs (AMD EPYC).", "rev-vdW-DF2 states of a free atom in the DFT code (1 atoms): 23 s on 8 vCPUs (AMD EPYC).", "RPBE single point of a clean slab, with the search for lower states, in the DFT code (8 atoms): 19 s on 16 vCPUs (AMD EPYC).", "RPBE states of a free atom in the DFT code (1 atoms): 10 s on 8 vCPUs (AMD EPYC)."]}